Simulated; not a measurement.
{"material": "R-3m Bi₂Te₂Se(0001) on F-43m InAs(111)A", "family": "junctions of semiconductors and insulators", "design": {"substrate": "InAs", "film": "Bi2Te2Se", "fit": 1}, "method": "One abrupt interface between two stoichiometric slabs in vacuum, at 0 K, with the film strained to the substrate. Indices are on the axes of each space group's standard setting. Each crystal was relaxed beforehand in r²SCAN+rVV10 in VASP. The learned potential PET-MAD ranked its faces and endings, and with D3 chose the arrangement, and but for magnetic metals and some other magnets set the film's thinning and inner displacements and each slab's far face, which DFT holds as they are. r²SCAN+rVV10 in our DFT code (PAW, 480 eV, dipole correction) relaxed up to 6 Å on each side of the interface, and the same atoms of each slab alone, for up to three pairs of endings. The values are those of the pair with the highest work of separation less the cost of its two cuts, which is the potential's less what the bare slabs gain in DFT. Band edges are those of the unstrained bulk crystals in HSE06, plus any spin–orbit shift, lined up by the atoms' potentials in each slab's middle, and followed to the interface along any field there. The spin–orbit shifts of InAs and Bi₂Te₂Se are HSE06's own, on that build. They're how far the whole zone's edges move, against the mean potential, when the coupling is turned on. A bare slab's levels follow its field only until a band edge reaches the Fermi level, but the dipole follows it all the way, as the joined cell's levels do.", "check_against_measurements": {"summary": "The valence offsets were compared with published measurements on 103 pairs, whatever face was measured, and the conduction offsets on 40, many of them derived from measured gaps. They were 0.91 and 0.93 eV off (root mean square). Half of the valence offsets were within 0.38 eV, but 19 missed by over 1 eV, and the worst by 3.9 eV. Sorted afterwards, those with a face that is said to be made neutral by a partly filled plane, or with a warning of a field, did no better than predicting no change, and those with a gap of over 6 eV were about 1.2 eV off. The work and the dipole are unchecked. About a fifth of the library was added after this comparison: most of its magnets, ordered alloys and semimetals, every crystal of over 24 atoms, and those with Pr, Nd or a noble gas.", "properties": {"valence offset": {"bar": "missed, with a mean error in a change of 0.92 eV, against a bar of 0.35 and 1.76 for predicting no change", "least_change_taken_as_resolved": "0.95 eV"}, "conduction offset": {"bar": "missed, with a mean error in a change of 0.70 eV, against a bar of 0.35 and 1.42 for predicting no change", "least_change_taken_as_resolved": "0.95 eV"}}}, "known_limit": "Our DFT code often warns that a k-mesh, which is shifted off Γ, lacks the crystal's symmetry. For 107 bulk crystals with that warning, the HSE06 gaps were within 0.1 eV of VASP's. Its effect on the slabs is untested.", "warnings": ["Nothing tests how far the two crystals would react in time, or whether this interface could be grown. Other faces, endings or oxygen contents can give very different values."], "caution": "Some of these results are doubtful; see the notes after them.", "substrate": {"formula": "InAs", "space_group": "F-43m", "lattice_lengths_A": [6.088, 6.088, 6.088], "face": "(111)A", "cells_in_the_ending": 4, "outer_planes_before_relaxing": "In₃, As₄ at 0.9 Å", "on_the_relaxed_bare_face": "each element's outermost atom lies at a depth of 0.0 Å for In and 0.1 Å for As", "hse06_gap_eV": 0.27, "r2scan_rvv10_gap_without_spin_orbit_coupling_eV": 0.12, "spin_orbit_coupling_included": true, "bare_ionisation_energy_eV": 4.48, "bare_electron_affinity_eV": 4.2}, "film": {"formula": "Bi2Te2Se", "space_group": "R-3m", "lattice_lengths_A": [4.306, 4.306, 30.945], "face": "(0001)", "cells_in_the_ending": 1, "outer_planes_before_relaxing": "Te, Bi at 1.8 Å", "on_the_relaxed_bare_face": "each element's outermost atom lies at a depth of 0.0 Å for Te, 1.8 Å for Bi and 3.6 Å for Se", "note": "The lattice lengths are the unstrained crystal's, and the bare levels the strained film's.", "hse06_gap_eV": 0.24, "r2scan_rvv10_gap_without_spin_orbit_coupling_eV": 0.54, "spin_orbit_coupling_included": true, "bare_ionisation_energy_eV": 5.41, "bare_electron_affinity_eV": 5.17}, "fit": "4 cells of Bi₂Te₂Se(0001) on 4 of InAs(111)A, with [2-1-10] along [10-1], in 64.2 Å² and 116 atoms; the film is strained by +0.0% and +0.0% in the plane and +0.6% along its normal", "values": {"valence_offset_eV": null, "conduction_offset_eV": null, "work_of_separation_J_per_m2": 0.38, "shortest_distance_across_A": 3.19, "interface_dipole_eV": null, "alignment": null}, "standard_errors": {"valence_offset_eV": null, "conduction_offset_eV": null, "interface_dipole_eV": null}, "definitions": {"valence_offset_eV": "The film's valence edge less the substrate's.", "conduction_offset_eV": "The film's conduction edge less the substrate's.", "work_of_separation_J_per_m2": "The energy to part the interface into two relaxed slabs, with the film still strained.", "shortest_distance_across_A": "The shortest distance between an atom of the substrate and one of the film.", "interface_dipole_eV": "How far joining raises the film's levels against the substrate's, from where a common vacuum level puts them.", "standard_errors": "Rough allowances for tied endings, a field in a slab, charge in r²SCAN's bands or a semimetal's gap on the k-mesh. They aren't statistical, and leave out the method's own error."}, "search": ["the learned potential PET-MAD, with D3's dispersion, relaxed 32 placings of 2 pairs of endings, and has a work of separation of 0.45 J/m² for this one", "InAs(111)A is made neutral by a partly filled outer plane, and ends, before relaxing and in 4 cells of its face, in In₃, As₄ at 0.9 Å", "Bi₂Te₂Se ends, before relaxing and in one cell of its face, in Te, Bi at 1.8 Å"], "other_endings": null, "bonding": "shortest distance across 3.19 Å (Te–In, the film's atom first); contacts within 1.17 times their covalent radii and 0.7 Å of both atoms' shortest: Te–In 4.7 per nm² at 3.19 Å", "structure": {"cell_A": [[8.609, 0.0, 0.0], [-4.305, 7.456, 0.0], [0.0, 0.0, 67.2]], "symbols": "In As As As As In In In In As As As As In In In In As As As As In In In In As As As As In In In In As As As As In In In In As As As As In In In In As As As As In In In Te Bi Se Bi Te Te Bi Se Bi Te Te Bi Se Bi Te Te Bi Se Bi Te Te Bi Se Bi Te Te Bi Se Bi Te Te Bi Se Bi Te Te Bi Se Bi Te Te Bi Se Bi Te Te Bi Se Bi Te Te Bi Se Bi Te Te Bi Se Bi Te", "substrate_atoms": 56, "positions_from_the_learned_potential_A": [[0.0, 7.45, 6.69], [2.04, 6.27, 8.2], [4.3, 2.35, 8.2], [-2.03, 6.27, 8.2], [-0.0, 2.48, 7.72], [0.0, 0.14, 8.89], [-2.02, 3.65, 8.89], [0.01, 7.45, 9.54], [2.02, 3.65, 8.9], [4.31, 7.45, 11.59], [6.46, 3.73, 11.59], [4.3, 0.0, 12.03], [2.16, 3.73, 11.6], [2.15, 1.24, 12.55], [-0.0, 4.97, 12.55], [6.46, 1.24, 12.55], [4.3, 4.97, 12.55], [2.15, 1.24, 15.19], [-0.0, 4.97, 15.19], [6.46, 1.24, 15.19], [4.3, 4.97, 15.19], [4.3, 2.49, 16.07], [2.15, 6.21, 16.07], [0.0, 2.49, 16.07], [-2.15, 6.21, 16.07], [4.3, 2.49, 18.7], [2.15, 6.21, 18.7], [0.0, 2.49, 18.7], [-2.15, 6.21, 18.7], [-2.15, 3.73, 19.58], [4.3, 7.46, 19.58], [2.15, 3.73, 19.58], [-0.0, 7.46, 19.58], [-2.15, 3.73, 22.22], [4.3, 7.46, 22.22], [2.15, 3.73, 22.22], [-0.0, 7.46, 22.22], [0.0, 4.97, 23.1], [2.15, 1.24, 23.1], [4.3, 4.97, 23.1], [6.46, 1.24, 23.1], [0.01, 4.97, 25.74], [2.15, 1.24, 25.72], [4.31, 4.98, 25.72], [6.47, 1.24, 25.72], [2.17, 6.22, 26.64], [4.31, 2.49, 26.55], [-2.16, 6.22, 26.64], [0.01, 2.47, 26.64], [2.45, 6.38, 29.28], [4.32, 2.48, 29.2], [-2.43, 6.38, 29.28], [0.01, 2.15, 29.27], [-1.98, 3.81, 29.5], [0.01, 7.28, 29.5], [2.01, 3.81, 29.49], [-2.11, 6.19, 60.51], [0.04, 4.95, 58.75], [0.04, 7.43, 56.9], [0.04, 2.45, 55.07], [0.04, 4.94, 53.31], [0.04, 7.42, 50.15], [0.04, 2.45, 48.39], [0.04, 4.94, 46.54], [0.04, 7.42, 44.69], [2.2, 6.18, 42.93], [0.04, 4.94, 39.77], [0.04, 7.42, 38.01], [-2.11, 6.19, 36.17], [0.05, 4.94, 34.34], [0.05, 7.43, 32.61], [4.35, 2.46, 60.51], [6.5, 1.22, 58.75], [-2.11, 3.7, 56.9], [2.2, 6.18, 55.07], [6.5, 1.21, 53.31], [-2.11, 3.7, 50.15], [2.2, 6.18, 48.39], [6.5, 1.21, 46.54], [-2.11, 3.7, 44.69], [0.04, 2.45, 42.93], [6.5, 1.21, 39.77], [-2.11, 3.7, 38.01], [4.35, 2.46, 36.17], [6.57, 1.18, 34.33], [-2.11, 3.7, 32.61], [2.2, 6.19, 60.51], [4.35, 4.95, 58.75], [-4.26, 7.43, 56.9], [4.35, 2.45, 55.07], [4.35, 4.94, 53.31], [-4.26, 7.42, 50.15], [4.35, 2.45, 48.39], [4.35, 4.94, 46.54], [-4.26, 7.42, 44.69], [-2.11, 6.18, 42.93], [4.35, 4.94, 39.77], [-4.26, 7.42, 38.01], [2.2, 6.19, 36.17], [4.36, 5.01, 34.33], [-4.26, 7.43, 32.48], [0.04, 2.46, 60.51], [2.19, 1.22, 58.75], [2.2, 3.7, 56.9], [-2.11, 6.18, 55.07], [2.2, 1.21, 53.31], [2.2, 3.7, 50.15], [-2.11, 6.18, 48.39], [2.2, 1.21, 46.54], [2.2, 3.7, 44.69], [4.35, 2.45, 42.93], [2.2, 1.21, 39.77], [2.2, 3.7, 38.01], [0.04, 2.45, 36.17], [2.14, 1.18, 34.33], [2.21, 3.7, 32.61]], "relaxed_positions_A": [[0.0, 7.45, 6.69], [2.04, 6.27, 8.2], [4.3, 2.35, 8.2], [-2.03, 6.27, 8.2], [-0.0, 2.48, 7.72], [0.0, 0.14, 8.89], [-2.02, 3.65, 8.89], [0.01, 7.45, 9.54], [2.02, 3.65, 8.9], [4.31, 7.45, 11.59], [6.46, 3.73, 11.59], [4.3, 0.0, 12.03], [2.16, 3.73, 11.6], [2.15, 1.24, 12.55], [0.0, 4.97, 12.55], [6.46, 1.24, 12.55], [4.3, 4.97, 12.55], [2.15, 1.24, 15.19], [0.0, 4.97, 15.19], [6.46, 1.24, 15.19], [4.3, 4.97, 15.19], [4.3, 2.49, 16.07], [2.15, 6.21, 16.07], [0.0, 2.49, 16.07], [-2.15, 6.21, 16.07], [4.3, 2.49, 18.7], [2.15, 6.21, 18.7], [0.0, 2.49, 18.7], [-2.15, 6.21, 18.7], [-2.15, 3.73, 19.58], [4.3, 7.46, 19.58], [2.15, 3.73, 19.58], [0.0, 7.46, 19.58], [-2.15, 3.73, 22.22], [4.3, 7.46, 22.22], [2.15, 3.73, 22.22], [0.0, 7.46, 22.22], [0.0, 4.97, 23.1], [2.15, 1.24, 23.1], [4.3, 4.97, 23.1], [6.46, 1.24, 23.1], [-0.0, 4.97, 25.75], [2.15, 1.24, 25.72], [4.31, 4.98, 25.72], [6.47, 1.24, 25.72], [2.17, 6.22, 26.65], [4.31, 2.48, 26.57], [-2.17, 6.22, 26.65], [0.01, 2.47, 26.64], [2.45, 6.37, 29.3], [4.33, 2.48, 29.24], [-2.46, 6.4, 29.31], [0.02, 2.15, 29.3], [-1.97, 3.83, 29.45], [0.0, 7.26, 29.45], [2.01, 3.81, 29.45], [-2.12, 6.2, 60.54], [0.03, 4.96, 58.78], [0.03, 7.44, 56.93], [0.03, 2.46, 55.1], [0.03, 4.95, 53.34], [0.03, 7.44, 50.18], [0.03, 2.46, 48.42], [0.03, 4.95, 46.57], [0.03, 7.43, 44.72], [2.19, 6.19, 42.96], [0.03, 4.95, 39.8], [0.03, 7.44, 38.04], [-2.12, 6.19, 36.18], [0.04, 4.95, 34.38], [0.04, 7.43, 32.63], [4.34, 2.47, 60.54], [6.49, 1.23, 58.78], [-2.12, 3.71, 56.93], [2.19, 6.19, 55.1], [6.49, 1.22, 53.34], [-2.12, 3.71, 50.18], [2.19, 6.19, 48.42], [6.49, 1.22, 46.57], [-2.12, 3.71, 44.72], [0.03, 2.46, 42.96], [6.49, 1.22, 39.8], [-2.12, 3.71, 38.04], [4.34, 2.46, 36.21], [6.54, 1.2, 34.35], [-2.11, 3.7, 32.63], [2.19, 6.2, 60.54], [4.34, 4.96, 58.78], [-4.27, 7.44, 56.93], [4.34, 2.46, 55.1], [4.34, 4.95, 53.34], [-4.27, 7.44, 50.18], [4.34, 2.46, 48.42], [4.34, 4.95, 46.57], [-4.27, 7.43, 44.72], [-2.12, 6.19, 42.96], [4.34, 4.95, 39.8], [-4.27, 7.44, 38.04], [2.19, 6.19, 36.19], [4.34, 5.0, 34.35], [-4.27, 7.43, 32.51], [0.04, 2.47, 60.54], [2.19, 1.23, 58.78], [2.19, 3.71, 56.93], [-2.12, 6.19, 55.1], [2.19, 1.22, 53.34], [2.19, 3.71, 50.18], [-2.12, 6.19, 48.42], [2.19, 1.22, 46.57], [2.19, 3.71, 44.72], [4.34, 2.46, 42.96], [2.19, 1.22, 39.8], [2.19, 3.71, 38.04], [0.04, 2.46, 36.19], [2.15, 1.19, 34.35], [2.2, 3.7, 32.63]], "largest_force_eV_per_A": 0.037}, "notes_on_the_results": {"warnings": ["InAs's bare levels, and so the dipole, are those of its partly filled plane, and may be far from a real surface's. So may the line-up, where the crystals hardly bond.", "Spin–orbit coupling may close or invert Bi₂Te₂Se's gap, so its edges may be out by a few tenths of an eV.", "The comparison with measurements had no search of the whole zone, and took every spin–orbit shift from r²SCAN, so it doesn't test how the edges of InAs and Bi₂Te₂Se are found here."], "why_null": "Values of valence_offset_eV, conduction_offset_eV, interface_dipole_eV, alignment and other_endings that aren't known to be sound are left out."}, "run_times": ["structure search with the learned potential PET-MAD and D3 (116 atoms): 312 s on 16 vCPUs (AMD EPYC).", "r²SCAN+rVV10 potentials and edges of a bulk crystal in our DFT code, 2 runs (2 to 5 atoms): 4 to 8 s each on 16 vCPUs (AMD EPYC).", "HSE06 band edges of a bulk crystal in our DFT code, 2 runs (2 to 5 atoms): 6 to 10 s each on 16 vCPUs (AMD EPYC).", "r²SCAN+rVV10 relaxation of a slab in our DFT code, 5 runs (56 to 116 atoms): 35 to 507 s each on 16 vCPUs (AMD EPYC, Intel Xeon).", "r²SCAN+rVV10 single point of a slab in our DFT code, 5 runs (56 to 116 atoms): 56 to 383 s each on 16 vCPUs (AMD EPYC, Intel Xeon).", "HSE06 band edges of InAs, at listed points and over the zone, in our DFT code (2 atoms): 9 s on 16 vCPUs (AMD EPYC).", "HSE06 band edges of InAs over the zone, without and with spin–orbit coupling, each started from r²SCAN, in our DFT code (2 atoms): 99 s on 16 vCPUs (Intel Xeon).", "HSE06 band edges of Bi₂Te₂Se, at listed points and over the zone, in our DFT code (5 atoms): 17 s on 16 vCPUs (Intel Xeon).", "HSE06 band edges of Bi₂Te₂Se over the zone, without and with spin–orbit coupling, each started from r²SCAN, in our DFT code (5 atoms): 172 s on 16 vCPUs (Intel Xeon)."]}